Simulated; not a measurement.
{"series": "The (22-45) twin boundary in WC type crystals", "what_changes": "the crystal", "about": "These values are gathered from the members' own records, and the series may have further members that aren't given here. A pair of members is compared in the methods that have both. The methods disagree on it if two put it in opposite orders, each by more than any stated margin, and it's otherwise too close to tell if one is within that margin. Signs are counted likewise. A percentage is null where the mean size is within the margin. Agreement between methods doesn't show that they're right.", "quantities": [{"quantity": "the boundary's energy, in J/m²", "methods_and_checks": ["DFT at 0 K in the DFT code, on the lowest form that a search with potentials found, but for any that was set aside. r²SCAN relaxed it, and PBEsol and RPBE are single points, scaled to their own bulk volumes. The boundary has the crystal's own composition. The parted faces keep the boundary's repeat, with no larger reconstruction, and may keep part of the boundary. A larger repeat or a further search may find a weaker cut. Our energies of conducting compounds' boundaries have no lab check, as we found no usable measurement."], "members": [{"member": "MoP", "r²SCAN": 1.9, "PBEsol": 1.838, "RPBE": 1.672}, {"member": "TaN", "note": "Few or none of the search's random starts led straight to this form, so a lower one may well exist. ", "r²SCAN": 3.287, "PBEsol": 3.43, "RPBE": 2.731}], "agreement": {"margin": 0.02, "all methods": {"on_each_member's_sign": {"agree": 2, "disagree": 0}, "on_each_pair's_order": {"agree": 1, "disagree": 0}}, "PBEsol against r²SCAN": {"on_each_member's_sign": {"agree": 2, "disagree": 0}, "on_each_pair's_order": {"agree": 1, "disagree": 0}, "mean_difference": 0.0405, "mean_absolute_difference_as_percent_of_the_mean_size": 4.0, "mean_absolute_difference_in_changes_between_members_as_percent_of_their_mean_size": 14.8}, "RPBE against r²SCAN": {"on_each_member's_sign": {"agree": 2, "disagree": 0}, "on_each_pair's_order": {"agree": 1, "disagree": 0}, "mean_difference": -0.392, "mean_absolute_difference_as_percent_of_the_mean_size": 15.1, "mean_absolute_difference_in_changes_between_members_as_percent_of_their_mean_size": 23.6}}}, {"quantity": "the work of separation, in J/m²", "methods_and_checks": ["DFT at 0 K in the DFT code, on the lowest form that a search with potentials found, but for any that was set aside. r²SCAN relaxed it, and PBEsol and RPBE are single points, scaled to their own bulk volumes. The boundary has the crystal's own composition. The parted faces keep the boundary's repeat, with no larger reconstruction, and may keep part of the boundary. A larger repeat or a further search may find a weaker cut. Our energies of conducting compounds' boundaries have no lab check, as we found no usable measurement."], "members": [{"member": "MoP", "r²SCAN": 2.82, "PBEsol": 3.34, "RPBE": 2.38}, {"member": "TaN", "note": "Few or none of the search's random starts led straight to this form, so a lower one may well exist. ", "r²SCAN": 3.68, "PBEsol": 3.84, "RPBE": 3.05}], "agreement": {"margin": 0.04, "all methods": {"on_each_member's_sign": {"agree": 2, "disagree": 0}, "on_each_pair's_order": {"agree": 1, "disagree": 0}}, "PBEsol against r²SCAN": {"on_each_member's_sign": {"agree": 2, "disagree": 0}, "on_each_pair's_order": {"agree": 1, "disagree": 0}, "mean_difference": 0.34, "mean_absolute_difference_as_percent_of_the_mean_size": 10.5, "mean_absolute_difference_in_changes_between_members_as_percent_of_their_mean_size": 41.9}, "RPBE against r²SCAN": {"on_each_member's_sign": {"agree": 2, "disagree": 0}, "on_each_pair's_order": {"agree": 1, "disagree": 0}, "mean_difference": -0.535, "mean_absolute_difference_as_percent_of_the_mean_size": 16.5, "mean_absolute_difference_in_changes_between_members_as_percent_of_their_mean_size": 22.1}}}, {"quantity": "the excess volume, in Å³/Å²", "methods_and_checks": ["DFT at 0 K in the DFT code, on the lowest form that a search with potentials found, but for any that was set aside. r²SCAN relaxed it, and PBEsol and RPBE are single points, scaled to their own bulk volumes. The boundary has the crystal's own composition. The parted faces keep the boundary's repeat, with no larger reconstruction, and may keep part of the boundary. A larger repeat or a further search may find a weaker cut. Our energies of conducting compounds' boundaries have no lab check, as we found no usable measurement."], "members": [{"member": "MoP", "r²SCAN": 0.29}, {"member": "TaN", "note": "Few or none of the search's random starts led straight to this form, so a lower one may well exist. ", "r²SCAN": 0.98}]}]}